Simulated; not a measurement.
{"film": "amorphous InGaZnO₄ of low density (4.75 g/cm³)", "defect": "an oxygen vacancy", "series": "Oxygen vacancies in amorphous InGaZnO₄ of low density (4.75 g/cm³), from site to site", "method": "Plane-wave PAW DFT in our DFT code, at the one k-point (¼, ¼, ¼) and at the film's own fixed lattice. r²SCAN found the structures, with the middle of a smooth cutoff at 330 eV in the searches and then at 540 eV. HSE06, DD-PBE0 and HISS are single points at those structures, at 510 eV. DD-PBE0 has 1/ε∞ = 0.337 of exact exchange, by the film's calculated ε∞, and HISS is a double range-separated hybrid. An even number of electrons was relaxed without spin, and then tested for a lower magnetic state in r²SCAN, but in the hybrids only at saddles with a narrow gap. \"HSE06, relaxed\" is no single point, but has each structure converged again in HSE06. At each charge DFT relaxed starting structures about the site, and for a full shell that stayed there a learned potential proposed more. The lowest form at the site was taken, which needn't be the lowest in the cell. Where hops were searched, it then settled, step by step, into any lower minimum that it reaches with its electrons kept, either over less than 0.2 eV or, if that minimum is no hop away, by a way no higher than its lowest hop. Values are for the settled form unless they say otherwise. A vacancy lies at that O site of the perfect film which is left over when all O are matched to those by the least movement, so it can move while trapped electrons stay on some of the same metals. An ionised one often settles at another site, and its main level then includes that move. Annealing, which wasn't done, would let an ionised one find lower sites and the glass close up further about it, and so raise its levels. A hop moves an O or H by over 1.5 Å to another site, or changes what an H is bonded to. It keeps any trapped electrons at every minimum and saddle on its way, and in r²SCAN has a barrier back of at least 0.15 eV. Its barrier is r²SCAN's highest saddle over the start, with no zero-point energy or correction for images. Where it has several, those within 0.1 eV of that one were tested too, and some lower ones, as where its prefactor is large. Its rate adds the waiting time over any of them that lengthens the wait by a quarter or more in some method. An untested one may still be the slowest. A rate is along that one way, and counts no time in any minimum but the start. A hop's end may fall further. A single hop may be undone, so these aren't the activation energies of diffusion. Climbing-image nudged elastic bands (NEBs) ran towards the likeliest neighbouring minima. A saddle was sought at each hump, and any that converged was relaxed down both sides, until saddles, or NEBs with no hump, joined the two ends, or a few rounds had run. The lowest hops found are given, with each sort of end in turn. Rates are from harmonic transition-state theory with quantum modes and no thermal expansion, times Skodje and Truhlar's tunnelling factor for a parabolic barrier. A prefactor is one saddle's rate divided by exp(−barrier/kT), so it includes the zero-point energy, which the barrier leaves out. Every method's rate has r²SCAN's prefactor, in which any other mode within 15 cm⁻¹ of zero counts as 15. The modes are the whole cell's, at the lower cutoff. Structures and charges are r²SCAN's. In, Ga and Zn count as bonded to O within 2.65, 2.35 and 2.5 Å, and to H within 2.45, 2.2 and 2.25. A bond to O is broken or made if it passes that by 0.15 Å on both sides. Coordinates are in Å from the O, the vacant site, the H or the middle of two H.", "film's_making": "The film is modelled by 8 cubic, periodic and stoichiometric cells of 168 atoms, with no surface and no hydrogen of their own. A learned potential cooled each from a melt, at 10 K/ps from 1,900 to 700 K, in a swollen box that it then released, which left it less dense, with wider voids. r²SCAN relaxed the cells to zero pressure, though a cube keeps a shear stress of about 1 GPa, and aged them: it put a vacancy (neutral, and +2) or a proton at each O, or a hydride beside each metal atom, relaxed, undid that and relaxed again, and kept any form that was over 0.04 eV lower with no O–O or metal–metal bond. A wider search can still find lower ones. A sputtered or ALD film isn't made so, and its structure may differ.", "known_errors": "At 34 sites r²SCAN's search was repeated with twice the effort and another seed. Of their 50 lowest barriers, 37 stayed within 0.05 eV. The rest moved by a median of 24%, and three several-fold, mostly as the defect began in another form. At the full cutoff and with opposite finite differences, 12 hops' r²SCAN prefactors moved by 0.08 of a decade (root mean square; 20%), but the harmonic approximation itself wasn't tested. Converged again in cells eight times as large, in r²SCAN at the lower cutoff, 61 barriers moved by 0.10 eV (root mean square; 12% of their mean), and most where the defect rearranges the film widely. Nine more had saddles whose filled level lay over r²SCAN's conduction edge or within 0.3 eV of it, and at least four of those ionised. Even with their electrons kept at the defect, the nine fell by 25% on average (17% in HSE06 at those structures), and two by over 75%. At the same structures, 31 r²SCAN barriers differed in VASP by 0.05 eV (root mean square; 6%). Against the RPA at the same structures, 36 barriers of defects with H were on average 12% lower in r²SCAN, and 7 to 8% in HSE06 and DD-PBE0, while HISS's scattered by 12%. For 24 of bare vacancies, the root mean square difference was 5% in HSE06 and DD-PBE0, 10% in r²SCAN and 14% in HISS. ", "lab_check": "We found no measured barrier or rate that is known to be this defect's, so these values are unchecked. Models of films' anneals and transistors' drift that were built on like calculations have missed their tests against measurements.", "cell": {"atoms": "In24 Ga24 Zn24 O96", "side_Å": 13.71, "film's_density_g/cm³": 4.75}, "site": "cell 4, site 97 (In2Zn), an O that was chosen at random, apart from its cell's others", "charges": [{"charge": "+2", "start": {"vacant_O_site_in_the_perfect_film": {"its_metals_(and_how_many_O_each_has)": "Zn at 2.06 Å (4 O), In at 2.07 Å (4 O), In at 2.09 Å (5 O)", "Bader_charge_e": -1.24, "electron's_potential_energy_over_the_mean_at_O_eV": 0.13}}, "search": "9 relaxations at neighbouring places, 21 NEBs and 17 saddles", "hops": [{"hop": "the vacancy moves", "saddles_on_the_way": 2, "at_the_highest": "a rearrangement on the way", "film's_change": {"furthest_move": "O by 2.37 Å", "move_over_0.5_Å": "10 O, 2 In, 2 Zn and 1 Ga", "bonds_broken": "1 In–O, 1 Ga–O and 3 Zn–O", "bonds_made": "2 In–O, 1 Ga–O and 4 Zn–O"}, "saddle": {"its_unstable_mode_moves_most": "In", "moving_O's_metals": "Zn at 1.88 Å (3 O), Ga at 1.90 Å (4 O), In at 2.04 Å (3 O)", "atoms_within_3.5_Å_of_the_moving_O_xyz": "O 0.00 0.00 0.00; Zn -1.22 -1.30 0.60; Ga 1.11 0.89 1.25; In 1.08 -1.13 -1.30; O 2.27 1.74 0.16; O 1.87 -0.59 2.12; O -1.10 -1.69 2.43; O 1.67 0.15 -2.68; O 0.42 1.94 2.57; O -1.51 -2.86 -0.39", "imaginary_wavenumber_cm⁻¹": 51}, "end": {"metals_about_the_emptied_site": "Zn4"}, "end_over_the_start_eV": {"r²SCAN": 0.18, "HSE06": 0.05, "DD-PBE0": 0.15, "HISS": 0.2, "HSE06, relaxed": 0.06}, "barrier_eV": {"r²SCAN": 1.08, "HSE06": 0.99, "DD-PBE0": 0.99, "HISS": 1.0, "HSE06, relaxed": 1.0}, "barrier's_range_across_methods": {"eV": 0.09, "percent_of_their_mean": 9}, "zero-point_change_eV": 0.02, "rates": {"100 °C": {"prefactor_THz": 7.5, "log10_of_the_rate_per_second": {"r²SCAN": -1.7, "HSE06": -0.5, "DD-PBE0": -0.5, "HISS": -0.6, "HSE06, relaxed": -0.6}, "range_in_decades": 1.2}, "250 °C": {"prefactor_THz": 9.0, "log10_of_the_rate_per_second": {"r²SCAN": 2.6, "HSE06": 3.4, "DD-PBE0": 3.4, "HISS": 3.3, "HSE06, relaxed": 3.4}, "range_in_decades": 0.8}, "400 °C": {"prefactor_THz": 9.7, "log10_of_the_rate_per_second": {"r²SCAN": 4.9, "HSE06": 5.6, "DD-PBE0": 5.6, "HISS": 5.5, "HSE06, relaxed": 5.5}, "range_in_decades": 0.7}}}, {"hop": "the vacancy moves", "saddles_on_the_way": 3, "film's_change": {"furthest_move": "In by 2.39 Å", "move_over_0.5_Å": "3 In, 10 O, 2 Ga and 4 Zn", "bonds_broken": "1 In–O, 3 Ga–O and 2 Zn–O", "bonds_made": "2 In–O, 3 Ga–O and 3 Zn–O"}, "saddle": {"its_unstable_mode_moves_most": "O", "moving_O's_metals": "Zn at 2.04 Å (4 O), In at 2.04 Å (4 O), Zn at 2.06 Å (4 O)", "atoms_within_3.5_Å_of_the_moving_O_xyz": "O 0.00 0.00 0.00; Zn -0.41 -1.50 1.33; In -0.90 -0.61 -1.73; Zn 1.10 0.57 1.65; O 1.54 -1.42 1.78; O -1.74 -0.70 2.42; O 2.53 1.79 0.99; In 3.14 0.69 -0.55; O -0.56 -3.19 0.37; O 0.39 -1.94 -2.74; Ga -3.00 0.27 1.54; O -1.52 0.75 -3.06", "imaginary_wavenumber_cm⁻¹": 48}, "end": {"metals_about_the_emptied_site": "InGa2Zn"}, "end_over_the_start_eV": {"r²SCAN": -0.04, "HSE06": -0.18, "DD-PBE0": -0.11, "HISS": -0.12, "HSE06, relaxed": -0.15}, "barrier_eV": {"r²SCAN": 1.11, "HSE06": 1.07, "DD-PBE0": 1.19, "HISS": 1.25, "HSE06, relaxed": 1.09}, "barrier's_range_across_methods": {"eV": 0.18, "percent_of_their_mean": 15}, "zero-point_change_eV": -0.06, "rates": {"100 °C": {"prefactor_THz": 6.7, "log10_of_the_rate_per_second": {"r²SCAN": -2.1, "HSE06": -1.7, "DD-PBE0": -3.3, "HISS": -4.1, "HSE06, relaxed": -1.9}, "range_in_decades": 2.4}, "250 °C": {"prefactor_THz": 5.3, "log10_of_the_rate_per_second": {"r²SCAN": 2.1, "HSE06": 2.4, "DD-PBE0": 1.2, "HISS": 0.7, "HSE06, relaxed": 2.2}, "range_in_decades": 1.7}, "400 °C": {"prefactor_THz": 4.8, "log10_of_the_rate_per_second": {"r²SCAN": 4.4, "HSE06": 4.6, "DD-PBE0": 3.8, "HISS": 3.3, "HSE06, relaxed": 4.5}, "range_in_decades": 1.3}}}, {"hop": "the vacancy moves", "saddles_on_the_way": 3, "film's_change": {"furthest_move": "O by 3.13 Å", "move_over_0.5_Å": "8 O, 2 In, 3 Zn and 1 Ga", "bonds_broken": "1 In–O, 2 Ga–O and 1 Zn–O", "bonds_made": "2 In–O, 1 Ga–O and 2 Zn–O"}, "saddle": {"its_unstable_mode_moves_most": "O", "moving_O's_metals": "Zn at 1.86 Å (3 O), In at 1.97 Å (3 O)", "atoms_within_3.5_Å_of_the_moving_O_xyz": "O 0.00 0.00 0.00; Zn 0.27 -0.37 1.80; In 1.78 -0.15 -0.84; In -2.04 -1.31 -1.33; O -2.53 -1.28 0.64; O 0.55 -2.35 1.87; O 2.42 -2.09 -0.60; Zn -1.40 -2.50 1.70", "imaginary_wavenumber_cm⁻¹": 36}, "end": {"metals_about_the_emptied_site": "InGaZn"}, "end_over_the_start_eV": {"r²SCAN": 1.56, "HSE06": 1.6, "DD-PBE0": 1.77, "HISS": 1.9, "HSE06, relaxed": 1.61}, "barrier_eV": {"r²SCAN": 1.76, "HSE06": 1.69, "DD-PBE0": 1.82, "HISS": 1.88, "HSE06, relaxed": 1.74}, "barrier's_range_across_methods": {"eV": 0.19, "percent_of_their_mean": 11}, "zero-point_change_eV": -0.03, "other_saddles_that_slow_it": [{"over_r²SCAN's_highest_eV": {"r²SCAN": -0.04, "HSE06": 0.07, "DD-PBE0": 0.13, "HISS": 0.21}, "imaginary_wavenumber_cm⁻¹": 80, "zero-point_change_eV": -0.08, "prefactor_THz": {"100 °C": 26.0, "250 °C": 18.0, "400 °C": 16.0}}], "rates": {"100 °C": {"prefactor_THz": 11.0, "log10_of_the_rate_per_second": {"r²SCAN": -10.8, "HSE06": -10.5, "DD-PBE0": -13.0, "HISS": -14.8, "HSE06, relaxed": -11.0}, "range_in_decades": 4.3}, "250 °C": {"prefactor_THz": 10.0, "log10_of_the_rate_per_second": {"r²SCAN": -4.1, "HSE06": -3.9, "DD-PBE0": -5.6, "HISS": -6.9, "HSE06, relaxed": -4.3}, "range_in_decades": 3.0}, "400 °C": {"prefactor_THz": 9.9, "log10_of_the_rate_per_second": {"r²SCAN": -0.3, "HSE06": -0.2, "DD-PBE0": -1.5, "HISS": -2.5, "HSE06, relaxed": -0.5}, "range_in_decades": 2.3}}, "notes": ["Its rates count the other saddle given too, while the barrier and the prefactor beside them are those of r²SCAN's highest alone. A height over it is from single points at both saddles, as the search left them, with spin tested only at a narrow gap. Relaxed HSE06 takes HSE06's."]}]}, {"charge": "0", "start": {"vacant_O_site_in_the_perfect_film": {"its_metals_(and_how_many_O_each_has)": "Zn at 2.06 Å (4 O), In at 2.07 Å (4 O), In at 2.09 Å (5 O)", "Bader_charge_e": -1.24, "electron's_potential_energy_over_the_mean_at_O_eV": 0.13}, "trapped_electrons": {"in_a_bond_whose_level_is_mixed_with_r²SCAN's_highest_valence_state,_or_lies_under_it": "In with 3 O (and gains 0.61 e), In with 3 O (and gains 0.54 e)", "closest_of_those_metals": "In–In at 2.77 Å, against 3.76 in the perfect film"}}, "search": "10 relaxations at neighbouring places, 23 NEBs and 29 saddles", "ionising": "It can give electrons to the conduction band. In r²SCAN the lowest such way found has its top 1.02 eV over the start. That is only an upper bound, and has no rate, since the band lies well over its true edge at this k-point. That way is lower than any hop that was found at this charge, so in r²SCAN it would probably ionise first.", "hops": [{"hop": "the vacancy moves", "saddles_on_the_way": 3, "film's_change": {"furthest_move": "In by 2.57 Å", "move_over_0.5_Å": "1 In, 2 Zn and 4 O", "bonds_broken": "2 In–O and 4 Zn–O", "bonds_made": "3 In–O and 2 Zn–O"}, "saddle": {"its_unstable_mode_moves_most": "O", "moving_O's_metals": "Zn at 1.92 Å (4 O), In at 2.21 Å (4 O)", "atoms_within_3.5_Å_of_the_moving_O_xyz": "O 0.00 0.00 0.00; Zn 0.20 0.56 -1.82; In -1.38 -1.62 -0.60; Zn -2.54 0.77 0.28; In 2.40 0.04 1.21; O 1.54 -0.73 -2.47; O 0.31 -2.95 -0.64; O -1.90 2.29 1.39", "imaginary_wavenumber_cm⁻¹": 274}, "end": {"trapped_electrons": {"of_the_highest_filled_level": "In with 3 O has 16% (and gains 0.82 e), Zn with 3 O has 11% (and gains 0.29 e), Zn with 4 O has 5% (and gains -0.01 e)", "closest_of_those_metals": "In–Zn at 2.62 Å, against 3.33 in the perfect film"}, "metals_about_the_emptied_site": "InZn2"}, "end_over_the_start_eV": {"r²SCAN": 0.79, "HSE06": 0.87, "DD-PBE0": 0.94, "HISS": 0.93, "HSE06, relaxed": 0.86}, "barrier_eV": {"r²SCAN": 1.98, "HSE06": 2.32, "DD-PBE0": 2.69, "HISS": 2.9, "HSE06, relaxed": 2.32}, "barrier's_range_across_methods": {"eV": 0.92, "percent_of_their_mean": 38}, "zero-point_change_eV": -0.11, "rates": {"100 °C": {"prefactor_THz": 380.0, "log10_of_the_rate_per_second": {"r²SCAN": -12.2, "HSE06": -16.8, "DD-PBE0": -21.7, "HISS": -24.6, "HSE06, relaxed": -16.8}, "range_in_decades": 12.4}, "250 °C": {"prefactor_THz": 230.0, "log10_of_the_rate_per_second": {"r²SCAN": -4.7, "HSE06": -8.0, "DD-PBE0": -11.5, "HISS": -13.6, "HSE06, relaxed": -8.0}, "range_in_decades": 8.8}, "400 °C": {"prefactor_THz": 190.0, "log10_of_the_rate_per_second": {"r²SCAN": -0.6, "HSE06": -3.1, "DD-PBE0": -5.8, "HISS": -7.4, "HSE06, relaxed": -3.1}, "range_in_decades": 6.9}}, "notes": ["At the saddle, in DD-PBE0 and HISS, two electrons are unpaired, though the structure was found without spin."]}]}], "note_on_the_runs": "A run of rough relaxations has up to four, with the time of all and the steps of the longest.", "run_times": ["rough r²SCAN relaxations of a search, in our DFT code, 6 runs (167 atoms): 184 to 685 s each on 8 vCPUs (AMD EPYC).", "rough r²SCAN bands, with their saddles and descents, in our DFT code, 21 runs (167 atoms): 177 to 1,855 s each on 8 vCPUs (AMD EPYC, Intel Xeon).", "r²SCAN saddle search and single point, in our DFT code, 5 runs (167 atoms): 303 to 933 s each on 8 vCPUs (AMD EPYC, Intel Xeon).", "single points in HSE06, DD-PBE0, HISS, with the search for lower states, in our DFT code, 6 runs (167 atoms): 39 to 52 s each on one H200.", "HSE06 saddle search and single point, in our DFT code, 3 runs (167 atoms): 37 to 54 s each on one H200.", "r²SCAN relaxation and single point, in our DFT code, 4 runs (167 atoms): 195 to 310 s each on 8 vCPUs (AMD EPYC, Intel Xeon).", "HSE06 relaxation and single point, in our DFT code, 3 runs (167 atoms): 27 to 29 s each on one H200.", "the whole cell's rough r²SCAN force constants, by finite differences, in our DFT code, 4 runs (167 atoms): 170 to 206 s each on one H200.", "rough r²SCAN bands, with their saddles and descents, in our DFT code, 23 runs (167 atoms): 358 to 6,510 s each on 4 vCPUs (AMD EPYC, Intel Xeon).", "single points in HSE06, DD-PBE0, HISS, with the search for lower states, in our DFT code, 2 runs (167 atoms): 42 to 231 s each on one H100.", "HSE06 saddle search and single point, in our DFT code (167 atoms): 35 s on one H100.", "HSE06 relaxation and single point, in our DFT code (167 atoms): 23 s on one H100.", "the whole cell's rough r²SCAN force constants, by finite differences, in our DFT code, 3 runs (167 atoms): 185 to 227 s each on one H100.", "single points in r²SCAN, HSE06, DD-PBE0, HISS, with the search for lower states, in our DFT code, 3 runs (167 atoms): 45 to 113 s each on one H100."]}